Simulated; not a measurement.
{"material": "Fm-3m LaN(100) on P-4m2 Ga₂AsP(100) [zincblende (110)]", "family": "junctions of semiconductors and insulators", "design": {"substrate": "Ga2AsP", "film": "LaN", "fit": 1}, "method": "One abrupt interface between two stoichiometric slabs in vacuum, at 0 K, with the film strained to the substrate. Indices are on the axes of each space group's standard setting. Each crystal was relaxed beforehand in r²SCAN+rVV10 in VASP. The learned potential PET-MAD ranked its faces and endings, and with D3 chose the arrangement, and but for magnetic metals and some other magnets set the film's thinning and inner displacements and each slab's far face, which DFT holds as they are. r²SCAN+rVV10 in our DFT code (PAW, 480 eV, dipole correction) relaxed up to 6 Å on each side of the interface, and the same atoms of each slab alone, for up to three pairs of endings. The values are those of the pair with the highest work of separation less the cost of its two cuts, which is the potential's less what the bare slabs gain in DFT. Band edges are those of the unstrained bulk crystals in HSE06, plus any spin–orbit shift from r²SCAN in VASP, lined up by the atoms' potentials in each slab's middle, and followed to the interface along any field there.", "check_against_measurements": {"summary": "The valence offsets were compared with published measurements on 103 pairs, whatever face was measured, and the conduction offsets on 40, many of them derived from measured gaps. They were 0.91 and 0.93 eV off (root mean square). Half of the valence offsets were within 0.38 eV, but 19 missed by over 1 eV, and the worst by 3.9 eV. Sorted afterwards, those with a face that is said to be made neutral by a partly filled plane, or with a warning of a field, did no better than predicting no change, and those with a gap of over 6 eV were about 1.2 eV off. The work and the dipole are unchecked. About a fifth of the library was added after this comparison: most of its magnets, ordered alloys and semimetals, every crystal of over 24 atoms, and those with Pr, Nd or a noble gas.", "properties": {"valence offset": {"bar": "missed, with a mean error in a change of 0.92 eV, against a bar of 0.35 and 1.76 for predicting no change", "least_change_taken_as_resolved": "0.95 eV"}, "conduction offset": {"bar": "missed, with a mean error in a change of 0.70 eV, against a bar of 0.35 and 1.42 for predicting no change", "least_change_taken_as_resolved": "0.95 eV"}}}, "known_limit": "Our DFT code often warns that a k-mesh, which is shifted off Γ, lacks the crystal's symmetry. For 107 bulk crystals with that warning, the HSE06 gaps were within 0.1 eV of VASP's. Its effect on the slabs is untested.", "warnings": ["Under this face, Ga₂AsP's ordered cell has planes with unlike shares of As and P, where a random alloy's are alike. So its bare levels and the values belong to this ordering and ending, and needn't be the alloy's.", "Ga₂AsP is a small ordered cell, which stands for a crystal whose mixed atoms are usually disordered. Its gap and band edges may differ from a random one's by a few tenths of an eV.", "Nothing tests how far the two crystals would react in time, or whether this interface could be grown. Other faces, endings or oxygen contents can give very different values."], "substrate": {"formula": "Ga2AsP", "space_group": "P-4m2", "lattice_lengths_A": [3.912, 3.912, 5.561], "face": "(100)", "cells_in_the_ending": 1, "outer_planes_before_relaxing": "GaP, GaAs at 2.0 Å", "on_the_relaxed_bare_face": "each element's outermost atom lies at a depth of 0.0 Å for P, 0.5 Å for Ga and 2.1 Å for As", "hse06_gap_eV": 1.76, "r2scan_rvv10_gap_without_spin_orbit_coupling_eV": 1.45, "spin_orbit_coupling_included": true, "bare_ionisation_energy_eV": 5.4, "bare_electron_affinity_eV": 3.64}, "film": {"formula": "LaN", "space_group": "Fm-3m", "lattice_lengths_A": [5.29, 5.29, 5.29], "face": "(100)", "cells_in_the_ending": 1, "outer_planes_before_relaxing": "LaN, LaN at 2.6 Å", "on_the_relaxed_bare_face": "each element's outermost atom lies at a depth of 0.0 Å for La and 0.1 Å for N", "note": "The lattice lengths are the unstrained crystal's, and the bare levels the strained film's.", "hse06_gap_eV": 0.64, "r2scan_rvv10_gap_without_spin_orbit_coupling_eV": 0.13, "spin_orbit_coupling_included": true, "bare_ionisation_energy_eV": 3.5, "bare_electron_affinity_eV": 2.86}, "fit": "3 cells of LaN(100) on 2 of Ga₂AsP(100), with [011] along [010], in 43.5 Å² and 102 atoms; the film is strained by +4.6% and −0.9% in the plane and −0.9% along its normal", "values": {"valence_offset_eV": -0.48, "conduction_offset_eV": -1.59, "work_of_separation_J_per_m2": 1.04, "shortest_distance_across_A": 1.96, "interface_dipole_eV": -2.37, "alignment": "staggered (type II), with the lower conduction edge in LaN and the higher valence edge in Ga₂AsP"}, "standard_errors": {}, "definitions": {"valence_offset_eV": "The film's valence edge less the substrate's.", "conduction_offset_eV": "The film's conduction edge less the substrate's.", "work_of_separation_J_per_m2": "The energy to part the interface into two relaxed slabs, with the film still strained.", "shortest_distance_across_A": "The shortest distance between an atom of the substrate and one of the film.", "interface_dipole_eV": "How far joining raises the film's levels against the substrate's, from where a common vacuum level puts them."}, "search": ["the learned potential PET-MAD, with D3's dispersion, relaxed 32 placings of 2 pairs of endings, and has a work of separation of 1.12 J/m² for this one", "Ga₂AsP ends, before relaxing and in one cell of its face, in GaP, GaAs at 2.0 Å", "LaN ends, before relaxing and in one cell of its face, in LaN, LaN at 2.6 Å", "Ga₂AsP's indices are on its ordered cell's axes, and its (100) is the (110) face of its parent zincblende"], "other_endings": ["in the same DFT with Ga₂AsP ending in GaAs, GaP at 2.0 Å, which ranks 0.25 J/m² behind: valence offset −0.46 eV, conduction offset −1.58 eV, dipole −2.35 eV and work of separation 0.79 J/m², with a bare ionisation energy of 5.39 eV for Ga₂AsP and N–Ga nearest across (its joined cell's furthest atom, of Ga, moved 0.65 Å)"], "bonding": "shortest distance across 1.96 Å (N–Ga, the film's atom first); contacts within 1.17 times their covalent radii and 0.7 Å of both atoms' shortest: N–Ga 2.3 per nm² at 1.96 Å, La–P 6.9 per nm² at 2.90–3.39 Å, La–Ga 2.3 per nm² at 3.62 Å", "structure": {"cell_A": [[3.912, 0.0, 0.0], [0.0, 11.122, 0.0], [0.0, 0.0, 60.48]], "symbols": "Ga As Ga P Ga As Ga P Ga As Ga P Ga As Ga P Ga As Ga P Ga As Ga P Ga As Ga P Ga As Ga P Ga As Ga P Ga As Ga P Ga As Ga P Ga As Ga P La N La N La N La N La N La N La N La N La N La N La N La N La N La N La N La N La N La N La N La N La N La N La N La N La N La N La N", "substrate_atoms": 48, "positions_from_the_learned_potential_A": [[1.96, 4.55, 8.45], [0.0, 0.17, 7.72], [0.01, 1.43, 9.84], [1.96, 2.78, 9.99], [1.96, 4.15, 11.94], [0.0, 0.04, 11.88], [0.0, 1.44, 13.87], [1.96, 2.78, 13.87], [1.96, 4.12, 15.82], [0.0, 0.0, 15.82], [0.0, 1.44, 17.78], [1.96, 2.78, 17.78], [1.96, 4.12, 19.73], [0.0, 0.0, 19.73], [0.0, 1.44, 21.69], [1.96, 2.78, 21.69], [1.96, 4.12, 23.65], [0.0, 0.0, 23.65], [3.91, 1.36, 25.7], [1.95, 2.7, 25.52], [1.95, 4.05, 27.41], [3.91, 0.07, 27.83], [3.91, 1.73, 29.97], [1.94, 2.88, 29.37], [1.96, 10.11, 8.45], [0.0, 5.73, 7.72], [0.01, 7.0, 9.84], [1.96, 8.34, 9.99], [1.96, 9.71, 11.94], [0.0, 5.6, 11.88], [0.0, 7.0, 13.87], [1.96, 8.34, 13.87], [1.96, 9.68, 15.82], [0.0, 5.56, 15.82], [0.0, 7.0, 17.78], [1.96, 8.34, 17.78], [1.96, 9.68, 19.73], [0.0, 5.56, 19.73], [0.0, 7.0, 21.69], [1.96, 8.34, 21.69], [1.96, 9.68, 23.65], [0.0, 5.56, 23.65], [3.91, 7.04, 25.56], [1.95, 8.39, 25.6], [1.95, 9.79, 27.52], [3.91, 5.49, 27.44], [0.01, 7.2, 29.07], [1.96, 8.4, 29.48], [2.18, 10.83, 52.76], [3.79, 8.95, 52.67], [0.16, 8.97, 50.26], [2.1, 10.84, 50.32], [2.1, 10.83, 47.7], [0.14, 8.97, 47.7], [0.14, 8.97, 45.08], [2.1, 10.83, 45.08], [2.1, 10.83, 42.46], [0.14, 8.97, 42.46], [0.14, 8.97, 39.84], [2.1, 10.83, 39.84], [2.1, 10.83, 37.22], [0.14, 8.97, 37.22], [0.17, 9.0, 34.7], [2.06, 10.88, 34.57], [2.11, 10.65, 31.99], [3.86, 9.0, 32.36], [2.18, 7.12, 52.76], [3.79, 5.25, 52.67], [0.16, 5.26, 50.26], [2.1, 7.13, 50.32], [2.1, 7.12, 47.7], [0.14, 5.26, 47.7], [0.14, 5.26, 45.08], [2.1, 7.12, 45.08], [2.1, 7.12, 42.46], [0.14, 5.26, 42.46], [0.14, 5.26, 39.84], [2.1, 7.12, 39.84], [2.1, 7.12, 37.22], [0.14, 5.26, 37.22], [0.18, 5.28, 34.73], [2.09, 7.1, 34.68], [2.17, 7.14, 32.21], [0.05, 5.32, 32.3], [2.18, 3.41, 52.76], [3.79, 1.54, 52.67], [0.16, 1.55, 50.26], [2.1, 3.42, 50.32], [2.1, 3.41, 47.7], [0.14, 1.56, 47.7], [0.14, 1.56, 45.08], [2.1, 3.41, 45.08], [2.1, 3.41, 42.46], [0.14, 1.56, 42.46], [0.14, 1.56, 39.84], [2.1, 3.41, 39.84], [2.1, 3.41, 37.22], [0.14, 1.56, 37.22], [0.13, 1.52, 34.57], [2.07, 3.37, 34.62], [2.18, 3.61, 32.14], [3.85, 1.42, 31.91]], "relaxed_positions_A": [[1.96, 4.55, 8.45], [0.0, 0.17, 7.72], [0.01, 1.43, 9.84], [1.96, 2.78, 9.99], [1.96, 4.15, 11.94], [0.0, 0.04, 11.88], [0.0, 1.44, 13.87], [1.96, 2.78, 13.87], [1.96, 4.12, 15.82], [0.0, 0.0, 15.82], [0.0, 1.44, 17.78], [1.96, 2.78, 17.78], [1.96, 4.12, 19.73], [0.0, 0.0, 19.73], [0.0, 1.44, 21.69], [1.96, 2.78, 21.69], [1.96, 4.12, 23.65], [0.0, 0.0, 23.65], [3.91, 1.37, 25.71], [1.96, 2.72, 25.54], [1.96, 4.06, 27.44], [3.91, 0.08, 27.84], [3.94, 1.75, 30.01], [1.97, 2.89, 29.4], [1.96, 10.11, 8.45], [0.0, 5.73, 7.72], [0.01, 7.0, 9.84], [1.96, 8.34, 9.99], [1.96, 9.71, 11.94], [0.0, 5.6, 11.88], [0.0, 7.0, 13.87], [1.96, 8.34, 13.87], [1.96, 9.68, 15.82], [0.0, 5.56, 15.82], [0.0, 7.0, 17.78], [1.96, 8.34, 17.78], [1.96, 9.68, 19.73], [0.0, 5.56, 19.73], [0.0, 7.0, 21.69], [1.96, 8.34, 21.69], [1.96, 9.68, 23.65], [0.0, 5.56, 23.65], [3.91, 7.04, 25.56], [1.96, 8.38, 25.61], [1.96, 9.79, 27.53], [3.91, 5.49, 27.46], [0.01, 7.25, 29.03], [1.96, 8.42, 29.51], [2.2, 10.84, 52.91], [3.81, 8.96, 52.82], [0.18, 8.98, 50.41], [2.12, 10.85, 50.47], [2.11, 10.84, 47.85], [0.16, 8.98, 47.85], [0.16, 8.98, 45.23], [2.11, 10.84, 45.23], [2.11, 10.84, 42.61], [0.16, 8.98, 42.61], [0.16, 8.98, 39.99], [2.11, 10.84, 39.99], [2.11, 10.84, 37.37], [0.16, 8.98, 37.37], [0.24, 9.02, 34.78], [2.03, 10.9, 34.65], [2.13, 10.68, 32.03], [3.83, 8.99, 32.47], [2.2, 7.13, 52.91], [3.81, 5.26, 52.82], [0.18, 5.27, 50.41], [2.12, 7.14, 50.47], [2.11, 7.13, 47.85], [0.16, 5.27, 47.85], [0.16, 5.27, 45.23], [2.11, 7.13, 45.23], [2.11, 7.13, 42.61], [0.16, 5.27, 42.61], [0.16, 5.27, 39.99], [2.11, 7.13, 39.99], [2.11, 7.13, 37.37], [0.16, 5.27, 37.37], [0.23, 5.3, 34.82], [2.07, 7.09, 34.77], [2.28, 7.14, 32.26], [0.01, 5.27, 32.42], [2.2, 3.42, 52.91], [3.81, 1.55, 52.82], [0.18, 1.56, 50.41], [2.12, 3.43, 50.47], [2.11, 3.42, 47.85], [0.16, 1.57, 47.85], [0.16, 1.57, 45.23], [2.11, 3.42, 45.23], [2.11, 3.42, 42.61], [0.16, 1.57, 42.61], [0.16, 1.57, 39.99], [2.11, 3.42, 39.99], [2.11, 3.42, 37.37], [0.16, 1.57, 37.37], [0.17, 1.55, 34.65], [1.99, 3.34, 34.7], [2.12, 3.61, 32.21], [3.9, 1.42, 31.95]], "largest_force_eV_per_A": 0.039}, "run_times": ["structure search with the learned potential PET-MAD and D3 (102 atoms): 183 s on 16 vCPUs (AMD EPYC).", "r²SCAN+rVV10 potentials and edges of a bulk crystal in our DFT code, 2 runs (2 to 4 atoms): 3 to 7 s each on 16 vCPUs (AMD EPYC, Intel Xeon).", "HSE06 band edges of a bulk crystal in our DFT code, 2 runs (2 to 4 atoms): 4 to 6 s each on 16 vCPUs (AMD EPYC).", "r²SCAN+rVV10 relaxation of a slab in our DFT code, 5 runs (48 to 102 atoms): 27 to 1,211 s each on 16 vCPUs (AMD EPYC, Intel Xeon).", "r²SCAN+rVV10 single point of a slab in our DFT code, 5 runs (48 to 102 atoms): 29 to 191 s each on 16 vCPUs (AMD EPYC, Intel Xeon)."]}